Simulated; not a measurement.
{"property": "ideal tensile strength", "host": "Mo", "host_structure": "bcc", "load": "tension along [1 0 0]", "guest": "Zr on 1 of 16 Mo sites", "cell": "Mo15Zr", "series": ["The ideal strength of bcc Mo in tension along [1 0 0], with a guest on 1 of 16 Mo sites", "The ideal strength of bcc Mo in tension along [1 0 0], by its share of Zr on Mo sites"], "definition": "The crystal is stretched along [1 0 0], which is z, with its atoms and the other five stresses relaxed. The x axis is along [0 1 0]. The guests form an ordered, neutral superlattice, whether or not so much would dissolve. Its planes of guests can set the peak, so a random solution's strength may be quite different. The ideal strength is the first peak of the true stress against the engineering strain, along a path that keeps the cell's periodicity and the symmetry that the load leaves. It is an upper bound for a crystal with no defects, and real ones usually fail far below it.", "method": "r²SCAN, PBEsol and RPBE each relaxed the crystal and followed its own path, in VASP 6.6.1 (a patched build), in a cell of 16 atoms with 432 k-points and Methfessel–Paxton smearing of 0.2 eV. All values are from plane waves to 600 eV and the PAW datasets Mo_sv_GW and Zr_sv_GW. Stresses were corrected for the basis's Pulay stress. An optimiser of ours relaxed whatever the load's symmetry leaves free, until what was left should change the stress by about 1% or 0.02 GPa, though a point, even the peak, can be some 6% high where the crystal is about to give way. The highest point was then nudged, within that symmetry, and relaxed again more tightly. A fall of under 2% or 0.12 GPa isn't counted as a peak. The peak is the highest calculated point, so its strain can be off by half a step, and its stress can be about 2% low. The runs had no spin, and at the highest stress a start from parallel moments found no lower state. With no load, the cell was also relaxed from a shake, which found nothing over 0.015 eV lower. The pure host's path, on its own usual k-mesh, was tested near its highest stress, and further back if it was unstable there. The test took the phonons by finite displacements (Phonopy), at the 32 wavevectors of a supercell of 32 atoms with 216 k-points, and long waves in every direction from the elastic constants under that stress. It misses instabilities at other wavevectors, and any that has healed by that strain. Wavevectors are in the conventional cell's reciprocal vectors. There is no spin–orbit coupling, zero-point motion or temperature.", "known_errors": "Values of this sort haven't been checked against measurements. In a sample of cases, a finer k-mesh with less smearing moved most peaks by under 1%, but several metals' by up to 7%. Where a curve pauses, the mesh can also decide whether that pause counts as the first peak, and so change the value severalfold. Single points in a second code, our DFT code, on the same structures gave most peak stresses within 2%, and all over 1 GPa within 6%. A metal's first slope is less certain than its peak. In tests of a metal with a guest, the finer mesh moved changes from the pure host of under 20% by up to 2 percentage points, so a smaller change means little.", "peak_stress_GPa": {"r2SCAN": 28.7, "PBEsol": 27.7, "RPBE": 24.9}, "strain_at_the_peak_percent": {"r2SCAN": 12.5, "PBEsol": 12.5, "RPBE": 12.5}, "how_the_path_ends": {"r2SCAN, PBEsol and RPBE": "The stress passes through a smooth peak."}, "earlier_instability": "Whether a distortion that the path forbids sets in earlier wasn't tested. In r²SCAN, in the pure host, no tested phonon or long wave is clearly unstable at a strain of 12.5%, where the stress is 100% of its highest.", "pure_host_peak_stress_on_the_same_k_points_GPa": {"r2SCAN": 31.6, "PBEsol": 30.1, "RPBE": 27.4}, "agreement_on_the_change": "The methods agree on the sign. They span 1.1 percentage points, or 13% of their mean size.", "unstrained_crystal": {"space_group": "Pm-3m (221)", "conventional_cell_to_which_the_indices_refer_as_a_mean_over_the_supercell": {"r2SCAN": {"a_ang": 3.172}, "PBEsol": {"a_ang": 3.149}, "RPBE": {"a_ang": 3.196}}, "volume_that_the_guest_adds_good_to_about_1_r2SCAN_ang3": 4.8, "structure_r2SCAN": {"cell_ang": [[0.0, 6.343, 0.0], [6.343, 0.0, 0.0], [0.0, 0.0, -6.343]], "atoms_ang": ["Mo 1.607 4.736 -4.736", "Mo 4.736 1.607 -4.736", "Mo 0.000 0.000 -3.172", "Mo 1.607 1.607 -1.607", "Mo 3.172 0.000 0.000", "Mo 0.000 3.172 0.000", "Mo 1.607 1.607 -4.736", "Mo 3.172 3.172 -3.172", "Mo 4.736 1.607 -1.607", "Mo 1.607 4.736 -1.607", "Mo 3.172 3.172 0.000", "Mo 4.736 4.736 -4.736", "Mo 0.000 3.172 -3.172", "Mo 3.172 0.000 -3.172", "Mo 4.736 4.736 -1.607", "Zr 0.000 0.000 0.000"]}}, "path_r2SCAN": {"columns": ["strain_percent", "stress_GPa", "energy_meV_per_atom", "volume_change_percent", "strain_along_x_percent", "strain_along_y_percent", "the_Mo–Mo_bond_that_stretches_most_ang"], "rows": ["0.0 | 0.01 | 0.0 | 0.0 | 0.0 | 0.0 | 3.213", "1.0 | 3.65 | 1.8 | 0.5 | -0.3 | -0.3 | 3.249", "2.5 | 8.79 | 11.1 | 1.2 | -0.6 | -0.6 | 3.302", "5.0 | 16.4 | 42.1 | 2.4 | -1.2 | -1.2 | 3.393", "7.5 | 22.7 | 89.6 | 3.6 | -1.8 | -1.8 | 3.488", "10.0 | 27.2 | 149.5 | 4.6 | -2.5 | -2.5 | 3.586", "11.2 | 28.3 | 182.3 | 5.0 | -2.8 | -2.8 | 3.646", "12.5 | 28.7 | 215.8 | 5.3 | -3.2 | -3.2 | 3.709", "15.0 | 28.3 | 281.7 | 5.8 | -4.1 | -4.1 | 3.847", "17.5 | 27.1 | 344.8 | 6.1 | -5.0 | -5.0 | 3.985"]}, "path_PBEsol_strain_percent_and_stress_GPa": "0.0 0.0; 1.0 3.6; 2.5 8.65; 5.0 16.2; 7.5 22.4; 10.0 26.6; 11.2 27.5; 12.5 27.7; 15.0 27.0", "path_RPBE_strain_percent_and_stress_GPa": "0.0 -0.01; 1.0 3.27; 2.5 7.85; 5.0 14.6; 7.5 20.2; 10.0 24.0; 11.2 24.8; 12.5 24.9; 15.0 24.3", "at_the_highest_stress_r2SCAN": {"space_group": "P4/mmm (123)", "stresses_xx_yy_zz_yz_xz_xy_GPa_tension_positive": [0.0, 0.0, 28.7, 0.0, 0.0, 0.0], "bonds_in_the_cell_with_their_lengths_unstrained_and_here_ang": ["4 Mo–Mo: 3.21 to 3.71", "2 Mo–Zr: 3.17 to 3.57", "6 Mo–Mo: 3.17 to 3.57", "4 Mo–Mo: 3.13 to 3.43", "8 Mo–Mo: 2.73 to 2.84", "16 Mo–Mo: 2.76 to 2.85", "8 Mo–Zr: 2.78 to 2.87", "4 more sets", "12 Mo–Mo: 3.17 to 3.07", "4 Mo–Zr: 3.17 to 3.07", "8 Mo–Mo: 3.21 to 3.10"], "structure": {"cell_ang": [[0.0, 6.138, 0.0], [6.138, 0.0, 0.0], [0.0, 0.0, -7.136]], "atoms_ang": ["Mo 1.551 4.587 -5.282", "Mo 4.587 1.551 -5.282", "Mo 0.000 0.000 -3.568", "Mo 1.551 1.551 -1.854", "Mo 3.069 0.000 0.000", "Mo 0.000 3.069 0.000", "Mo 1.551 1.551 -5.282", "Mo 3.069 3.069 -3.568", "Mo 4.587 1.551 -1.854", "Mo 1.551 4.587 -1.854", "Mo 3.069 3.069 0.000", "Mo 4.587 4.587 -5.282", "Mo 0.000 3.069 -3.568", "Mo 3.069 0.000 -3.568", "Mo 4.587 4.587 -1.854", "Zr 0.000 0.000 0.000"]}}, "run_times": ["r²SCAN relaxation of the crystal, in VASP, 2 runs (1 atoms): 29 to 178 s each on 16 vCPUs (AMD EPYC).", "r²SCAN relaxations of the crystal with its guest, in VASP (16 atoms): 1,828 s on 32 vCPUs (AMD EPYC).", "r²SCAN relaxations along the path, in VASP, 4 runs (16 atoms): 930 to 1,829 s each on 32 vCPUs (AMD EPYC, Intel Xeon).", "r²SCAN relaxations along the path, in VASP, 2 runs (1 atoms): 404 to 839 s each on 16 vCPUs (AMD EPYC).", "r²SCAN phonons and stiffness of the unstrained crystal, in VASP (32 atoms): 2,504 s on 32 vCPUs (Intel Xeon).", "r²SCAN phonons and stiffness of the strained crystal, in VASP (32 atoms): 2,670 s on 32 vCPUs (Intel Xeon).", "r²SCAN single point at the peak, and a trial of moments, in VASP (16 atoms): 1,141 s on 32 vCPUs (AMD EPYC).", "PBEsol relaxation of the crystal, in VASP (16 atoms): 270 s on 32 vCPUs (AMD EPYC).", "PBEsol relaxations along the path, in VASP, 3 runs (16 atoms): 931 to 1,446 s each on 32 vCPUs (AMD EPYC, Intel Xeon).", "PBEsol relaxation of the crystal, in VASP (1 atoms): 20 s on 16 vCPUs (AMD EPYC).", "PBEsol relaxations along the path, in VASP (1 atoms): 135 s on 16 vCPUs (AMD EPYC).", "RPBE relaxation of the crystal, in VASP (16 atoms): 303 s on 32 vCPUs (AMD EPYC).", "RPBE relaxations along the path, in VASP, 3 runs (16 atoms): 188 to 1,341 s each on 32 vCPUs (AMD EPYC, Intel Xeon).", "RPBE relaxation of the crystal, in VASP (1 atoms): 20 s on 16 vCPUs (AMD EPYC).", "RPBE relaxations along the path, in VASP (1 atoms): 184 s on 16 vCPUs (AMD EPYC)."]}